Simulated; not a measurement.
{"series": "Ni clusters on bare RuO₂(110)", "what_changes": "the number of atoms", "about": "These values are gathered from the members' own records, and the series may have further members that aren't given here. A pair of members is compared in the methods that have both. The methods disagree on it if two put it in opposite orders, each by more than any stated margin, and it's otherwise too close to tell if one is within that margin. Signs are counted likewise. A percentage is null where the mean size is within the margin. Agreement between methods doesn't show that they're right.", "quantities": [{"quantity": "heaped less flat, for the whole cluster (positive if flat is lower), in eV", "methods_and_checks": ["Slab DFT in our DFT code, on the lowest flat and heaped clusters that a search with learned potentials and DFT found. Each semilocal method relaxed those, and any hybrid's or VASP's values are single points. A positive binding is a gain. One that breaks or much stretches a bond of the slab counts as reacted, and is used only where no other was found, or where most clusters react. A cluster is heaped if an atom sits on top of others, or stands over 1.2 Å above one and clearly further from the slab, so an upright one counts. Any other is called flat, and can be tilted, puckered or even three-dimensional. Either may be a saddle. This method missed our own marks against measurements. In r²SCAN+rVV10, dimers' binding on metals had a median error of 47% (0.09 eV; always guessing the measured median gives 34%), too strong in 6 of 14, with the right sign in 10 of 11 changes over 0.1 eV. Lone atoms' binding, nearly all on metals, had a median error of 26% (0.53 eV; always guessing the measured median gives 15%), too strong in 21 of 26, with the right sign in 48 of 62 changes over 0.1 eV. Whether the flat cluster of six is the lower gave the observed wetting in 50 of 59 pairs, and wrongly said 'wets' in 9 and 'does not wet' in 0, while guessing that metals alone are wetted gets 50. No nitride, silica or passivated face was among these. The search can miss a form's lowest cluster, and the slab, its mesh or a sheet's cell can be too small. A search of twice the effort from another seed, on 25 random pairs whose surface mostly stays intact, ended over 0.1 eV lower for 8 of 129 structures and as much higher for 1 (by at most 1.2 eV, or 11% of that one's binding against free atoms). It found 6 forms that the first hadn't, and missed 3. With a denser mesh (and a metal one layer thicker) or a wider sheet, the binding per atom of 12 clusters of four against free atoms moved by at most 0.09 eV (2%). Heaped less flat moved by at most 0.11 eV (10% of its mean size), but for one case whose new search missed the lowest heap, by 2.0 eV."], "members": [{"member": "2 atoms", "note": "A reacted structure lies 0.5 eV lower in PBEsol. In RPBE its lone adatom is another, from a wider search. Its own record lists doubts.", "PBEsol": 2.08, "r²SCAN+rVV10": 2.29, "RPBE": 1.23}, {"member": "3 atoms", "note": "A reacted structure lies 0.4 eV lower in PBEsol. In RPBE its lone adatom is another, from a wider search. Its own record lists doubts.", "PBEsol": 0.88, "RPBE": 0.33}, {"member": "4 atoms", "note": "In RPBE its lone adatom is another, from a wider search. Its own record lists doubts.", "PBEsol": 0.61, "r²SCAN+rVV10": 0.76, "RPBE": 0.29}, {"member": "5 atoms", "note": "In RPBE its lone adatom is another, from a wider search. Its own record lists doubts.", "PBEsol": -0.64, "r²SCAN+rVV10": -0.03, "RPBE": -1.1}, {"member": "6 atoms", "note": "A reacted structure lies 0.5 eV lower in PBEsol. In RPBE its lone adatom is another, from a wider search. Its own record lists doubts.", "PBEsol": 0.03, "r²SCAN+rVV10": 0.39, "RPBE": -0.22}], "agreement": {"margin": 0.05, "RPBE against PBEsol": {"on_each_member's_sign": {"agree": 4, "disagree": 0, "too_close_to_tell": 1}, "on_each_pair's_order": {"agree": 9, "disagree": 0, "too_close_to_tell": 1}, "mean_difference": -0.486, "mean_absolute_difference_as_percent_of_the_mean_size": 57.3, "mean_absolute_difference_in_changes_between_members_as_percent_of_their_mean_size": 22.7}, "r²SCAN+rVV10 against PBEsol": {"on_each_member's_sign": {"agree": 2, "disagree": 0, "too_close_to_tell": 2}, "on_each_pair's_order": {"agree": 6, "disagree": 0}, "mean_difference": 0.333, "mean_absolute_difference_as_percent_of_the_mean_size": 39.6, "mean_absolute_difference_in_changes_between_members_as_percent_of_their_mean_size": 17.5}}}, {"quantity": "binding of the last atom, against a lone adatom, in eV", "methods_and_checks": ["Slab DFT in our DFT code, on the lowest flat and heaped clusters that a search with learned potentials and DFT found. Each semilocal method relaxed those, and any hybrid's or VASP's values are single points. A positive binding is a gain. One that breaks or much stretches a bond of the slab counts as reacted, and is used only where no other was found, or where most clusters react. A cluster is heaped if an atom sits on top of others, or stands over 1.2 Å above one and clearly further from the slab, so an upright one counts. Any other is called flat, and can be tilted, puckered or even three-dimensional. Either may be a saddle. This method missed our own marks against measurements. In r²SCAN+rVV10, dimers' binding on metals had a median error of 47% (0.09 eV; always guessing the measured median gives 34%), too strong in 6 of 14, with the right sign in 10 of 11 changes over 0.1 eV. Lone atoms' binding, nearly all on metals, had a median error of 26% (0.53 eV; always guessing the measured median gives 15%), too strong in 21 of 26, with the right sign in 48 of 62 changes over 0.1 eV. Whether the flat cluster of six is the lower gave the observed wetting in 50 of 59 pairs, and wrongly said 'wets' in 9 and 'does not wet' in 0, while guessing that metals alone are wetted gets 50. No nitride, silica or passivated face was among these. The search can miss a form's lowest cluster, and the slab, its mesh or a sheet's cell can be too small. A search of twice the effort from another seed, on 25 random pairs whose surface mostly stays intact, ended over 0.1 eV lower for 8 of 129 structures and as much higher for 1 (by at most 1.2 eV, or 11% of that one's binding against free atoms). It found 6 forms that the first hadn't, and missed 3. With a denser mesh (and a metal one layer thicker) or a wider sheet, the binding per atom of 12 clusters of four against free atoms moved by at most 0.09 eV (2%). Heaped less flat moved by at most 0.11 eV (10% of its mean size), but for one case whose new search missed the lowest heap, by 2.0 eV."], "members": [{"member": "2 atoms", "note": "A reacted structure lies 0.5 eV lower in PBEsol. In RPBE its lone adatom is another, from a wider search. Its own record lists doubts.", "PBEsol": 0.68, "r²SCAN+rVV10": 0.76, "RPBE": 0.39}, {"member": "3 atoms", "note": "A reacted structure lies 0.4 eV lower in PBEsol. In RPBE its lone adatom is another, from a wider search. Its own record lists doubts.", "PBEsol": 0.9, "r²SCAN+rVV10": 0.87, "RPBE": 0.81}, {"member": "4 atoms", "note": "In RPBE its lone adatom is another, from a wider search. Its own record lists doubts.", "PBEsol": 1.14, "r²SCAN+rVV10": 0.73, "RPBE": 1.03}, {"member": "5 atoms", "note": "In RPBE its lone adatom is another, from a wider search. Its own record lists doubts.", "PBEsol": 1.16, "r²SCAN+rVV10": 0.85, "RPBE": 1.24}, {"member": "6 atoms", "note": "A reacted structure lies 0.5 eV lower in PBEsol. In RPBE its lone adatom is another, from a wider search. Its own record lists doubts.", "PBEsol": 0.37, "r²SCAN+rVV10": 0.8, "RPBE": 0.09}], "agreement": {"margin": 0.05, "r²SCAN+rVV10 against PBEsol": {"on_each_member's_sign": {"agree": 5, "disagree": 0}, "on_each_pair's_order": {"agree": 3, "disagree": 2, "too_close_to_tell": 5}, "mean_difference": -0.048, "mean_absolute_difference_as_percent_of_the_mean_size": 29.6, "mean_absolute_difference_in_changes_between_members_as_percent_of_their_mean_size": 101.5}, "RPBE against PBEsol": {"on_each_member's_sign": {"agree": 5, "disagree": 0}, "on_each_pair's_order": {"agree": 9, "disagree": 0, "too_close_to_tell": 1}, "mean_difference": -0.138, "mean_absolute_difference_as_percent_of_the_mean_size": 20.0, "mean_absolute_difference_in_changes_between_members_as_percent_of_their_mean_size": 45.6}}}, {"quantity": "energy per atom over the bulk metal, in eV", "methods_and_checks": ["Slab DFT in our DFT code, on the lowest flat and heaped clusters that a search with learned potentials and DFT found. Each semilocal method relaxed those, and any hybrid's or VASP's values are single points. A positive binding is a gain. One that breaks or much stretches a bond of the slab counts as reacted, and is used only where no other was found, or where most clusters react. A cluster is heaped if an atom sits on top of others, or stands over 1.2 Å above one and clearly further from the slab, so an upright one counts. Any other is called flat, and can be tilted, puckered or even three-dimensional. Either may be a saddle. This method missed our own marks against measurements. In r²SCAN+rVV10, dimers' binding on metals had a median error of 47% (0.09 eV; always guessing the measured median gives 34%), too strong in 6 of 14, with the right sign in 10 of 11 changes over 0.1 eV. Lone atoms' binding, nearly all on metals, had a median error of 26% (0.53 eV; always guessing the measured median gives 15%), too strong in 21 of 26, with the right sign in 48 of 62 changes over 0.1 eV. Whether the flat cluster of six is the lower gave the observed wetting in 50 of 59 pairs, and wrongly said 'wets' in 9 and 'does not wet' in 0, while guessing that metals alone are wetted gets 50. No nitride, silica or passivated face was among these. The search can miss a form's lowest cluster, and the slab, its mesh or a sheet's cell can be too small. A search of twice the effort from another seed, on 25 random pairs whose surface mostly stays intact, ended over 0.1 eV lower for 8 of 129 structures and as much higher for 1 (by at most 1.2 eV, or 11% of that one's binding against free atoms). It found 6 forms that the first hadn't, and missed 3. With a denser mesh (and a metal one layer thicker) or a wider sheet, the binding per atom of 12 clusters of four against free atoms moved by at most 0.09 eV (2%). Heaped less flat moved by at most 0.11 eV (10% of its mean size), but for one case whose new search missed the lowest heap, by 2.0 eV."], "members": [{"member": "2 atoms", "note": "A reacted structure lies 0.5 eV lower in PBEsol. In RPBE its lone adatom is another, from a wider search. Its own record lists doubts.", "PBEsol": 1.42, "r²SCAN+rVV10": 1.1, "RPBE": 1.31}, {"member": "3 atoms", "note": "A reacted structure lies 0.4 eV lower in PBEsol. In RPBE its lone adatom is another, from a wider search. Its own record lists doubts.", "PBEsol": 1.23, "r²SCAN+rVV10": 0.94, "RPBE": 1.1}, {"member": "4 atoms", "note": "In RPBE its lone adatom is another, from a wider search. Its own record lists doubts.", "PBEsol": 1.08, "r²SCAN+rVV10": 0.89, "RPBE": 0.95}, {"member": "5 atoms", "note": "In RPBE its lone adatom is another, from a wider search. Its own record lists doubts.", "PBEsol": 0.98, "r²SCAN+rVV10": 0.84, "RPBE": 0.81}, {"member": "6 atoms", "note": "A reacted structure lies 0.5 eV lower in PBEsol. In RPBE its lone adatom is another, from a wider search. Its own record lists doubts.", "PBEsol": 1.05, "r²SCAN+rVV10": 0.81, "RPBE": 0.91}], "agreement": {"margin": 0.04, "r²SCAN+rVV10 against PBEsol": {"on_each_member's_sign": {"agree": 5, "disagree": 0}, "on_each_pair's_order": {"agree": 8, "disagree": 0, "too_close_to_tell": 2}, "mean_difference": -0.236, "mean_absolute_difference_as_percent_of_the_mean_size": 20.5, "mean_absolute_difference_in_changes_between_members_as_percent_of_their_mean_size": 43.4}, "RPBE against PBEsol": {"on_each_member's_sign": {"agree": 5, "disagree": 0}, "on_each_pair's_order": {"agree": 9, "disagree": 0, "too_close_to_tell": 1}, "mean_difference": -0.136, "mean_absolute_difference_as_percent_of_the_mean_size": 11.8, "mean_absolute_difference_in_changes_between_members_as_percent_of_their_mean_size": 12.3}}}]}